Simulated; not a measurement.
{"formula": "Mg2GaO2(BO3)", "space_group": "Pbam", "property": "Bader charges", "method": {"name": "r²SCAN, with Bader's analysis of the density", "program": "our DFT code", "known_error": "In our tests on over 100 crystals, our DFT code's and VASP's mean charges of an element differed by 0.01 e in the median, and by about 0.3 e at most, in perchlorates, where our DFT code's match a calculation with all the electrons."}, "notes": ["Sites are numbered by element in the order of the structure's list, and are given only where an element's atoms differ by 0.05 e or more.", "A Bader charge is not an oxidation state: in a salt it's usually smaller, and in an alloy it also counts how the atoms share the space.", "Our own script averages the atoms' charges, and gives any maximum of the density on a bond between two like atoms of a non-metal or metalloid to those atoms.", "The remaining notes are on the crystal's structure and ground state.", "The gap in r²SCAN is typically 20 to 30% too narrow, by our tests."], "structure": {"cell": {"a": 9.226, "b": 12.252, "c": 2.969}, "sites": [["Mg", "2a", 0, 0, 0], ["Mg", "2d", 0, 0.5, 0.5], ["Mg", "4g", 0.0012, 0.2812, 0], ["Ga", "4h", 0.2392, 0.1159, 0.5], ["B", "4h", 0.2278, 0.8601, 0.5], ["O", "4g", 0.1104, 0.1431, 0], ["O", "4g", 0.1199, 0.577, 0], ["O", "4h", 0.1238, 0.358, 0.5], ["O", "4h", 0.1502, 0.9568, 0.5], ["O", "4h", 0.1515, 0.7622, 0.5]], "relaxed_in": "r²SCAN", "starting_structure": "a guess, made by putting other elements into another crystal's structure, and relaxing or resizing it with learned potentials"}, "values": {"mean_charges_e": {"Mg": 1.76, "Ga": 1.98, "B": 2.41, "O": -1.58}, "charges_of_unlike_sites_e": {"O1": -1.47, "O2": -1.52, "O3": -1.69, "O4": -1.62, "O5": -1.61}, "mean_basin_volumes_Å3": {"Mg": 4.5, "Ga": 7.1, "B": 1.5, "O": 13.3}}, "ground_state": {"method": "r²SCAN", "program": "our DFT code", "energy_above_hull_meV_per_atom": 0, "magnetic_order": "none"}, "run_times": {"this_property": ["Our DFT code, r²SCAN single point with Bader charges (36 atoms, 108 k-points): 22 s on 16 vCPUs (AMD EPYC)."]}}